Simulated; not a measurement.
{"material": "Pnma SrZnO₂(001) on I4₁/a BaMoO₄(101)", "family": "junctions of semiconductors and insulators", "design": {"substrate": "BaMoO4", "film": "SrZnO2", "fit": 1}, "method": "One abrupt interface between two stoichiometric slabs in vacuum, at 0 K, with the film strained to the substrate. Indices are on the axes of each space group's standard setting. Each crystal was relaxed beforehand in r²SCAN+rVV10 in VASP. The learned potential PET-MAD ranked its faces and endings, and with D3 chose the arrangement, and but for magnetic metals and some other magnets set the film's thinning and inner displacements and each slab's far face, which DFT holds as they are. r²SCAN+rVV10 in our DFT code (PAW, 480 eV, dipole correction) relaxed up to 6 Å on each side of the interface, and the same atoms of each slab alone, for up to three pairs of endings. The values are those of the pair with the highest work of separation less the cost of its two cuts, which is the potential's less what the bare slabs gain in DFT. Band edges are those of the unstrained bulk crystals in HSE06, plus any spin–orbit shift from r²SCAN in VASP, lined up by the atoms' potentials in each slab's middle, and followed to the interface along any field there.", "check_against_measurements": {"summary": "The valence offsets were compared with published measurements on 103 pairs, whatever face was measured, and the conduction offsets on 40, many of them derived from measured gaps. They were 0.91 and 0.93 eV off (root mean square). Half of the valence offsets were within 0.38 eV, but 19 missed by over 1 eV, and the worst by 3.9 eV. Sorted afterwards, those with a face that is said to be made neutral by a partly filled plane, or with a warning of a field, did no better than predicting no change, and those with a gap of over 6 eV were about 1.2 eV off. The work and the dipole are unchecked. About a fifth of the library was added after this comparison: most of its magnets, ordered alloys and semimetals, every crystal of over 24 atoms, and those with Pr, Nd or a noble gas.", "properties": {"valence offset": {"bar": "missed, with a mean error in a change of 0.92 eV, against a bar of 0.35 and 1.76 for predicting no change", "least_change_taken_as_resolved": "0.95 eV"}, "conduction offset": {"bar": "missed, with a mean error in a change of 0.70 eV, against a bar of 0.35 and 1.42 for predicting no change", "least_change_taken_as_resolved": "0.95 eV"}}}, "known_limit": "Our DFT code often warns that a k-mesh, which is shifted off Γ, lacks the crystal's symmetry. For 107 bulk crystals with that warning, the HSE06 gaps were within 0.1 eV of VASP's. Its effect on the slabs is untested.", "warnings": ["Nothing tests how far the two crystals would react in time, or whether this interface could be grown. Other faces, endings or oxygen contents can give very different values."], "caution": "Some of these results are doubtful; see the notes after them.", "substrate": {"formula": "BaMoO4", "space_group": "I4_1/a", "lattice_lengths_A": [5.588, 5.588, 12.626], "face": "(101)", "cells_in_the_ending": 1, "outer_planes_before_relaxing": "BaO, O at 0.5 Å, O at 1.0 Å, MoO at 1.4 Å", "on_the_relaxed_bare_face": "each element's outermost atom lies at a depth of 0.0 Å for O, 0.1 Å for Ba and 1.1 Å for Mo", "hse06_gap_eV": 5.52, "r2scan_rvv10_gap_without_spin_orbit_coupling_eV": 4.45, "spin_orbit_coupling_included": true, "bare_ionisation_energy_eV": 6.6, "bare_electron_affinity_eV": 1.08}, "film": {"formula": "SrZnO2", "space_group": "Pnma", "lattice_lengths_A": [5.791, 3.333, 11.318], "face": "(001)", "cells_in_the_ending": 1, "outer_planes_before_relaxing": "O, SrZn at 1.0 Å, O₂ at 2.4 Å", "on_the_relaxed_bare_face": "each element's outermost atom lies at a depth of 0.0 Å for O, 0.7 Å for Zn and 0.9 Å for Sr", "note": "The lattice lengths are the unstrained crystal's, and the bare levels the strained film's.", "hse06_gap_eV": 3.86, "r2scan_rvv10_gap_without_spin_orbit_coupling_eV": 2.74, "spin_orbit_coupling_included": true, "bare_ionisation_energy_eV": 6.35, "bare_electron_affinity_eV": 2.5}, "fit": "4 cells of SrZnO₂(001) on 2 of BaMoO₄(101), with [100] along [010], in 77.2 Å² and 224 atoms; the film is strained by +3.6% and −3.5% in the plane and −0.2% along its normal", "values": {"valence_offset_eV": 2.16, "conduction_offset_eV": 0.49, "work_of_separation_J_per_m2": 0.83, "shortest_distance_across_A": 2.55, "interface_dipole_eV": 1.91, "alignment": "staggered (type II), with the lower conduction edge in BaMoO₄ and the higher valence edge in SrZnO₂"}, "standard_errors": {}, "definitions": {"valence_offset_eV": "The film's valence edge less the substrate's.", "conduction_offset_eV": "The film's conduction edge less the substrate's.", "work_of_separation_J_per_m2": "The energy to part the interface into two relaxed slabs, with the film still strained.", "shortest_distance_across_A": "The shortest distance between an atom of the substrate and one of the film.", "interface_dipole_eV": "How far joining raises the film's levels against the substrate's, from where a common vacuum level puts them."}, "search": ["the learned potential PET-MAD, with D3's dispersion, relaxed 32 placings, and has a work of separation of 0.91 J/m² for this one", "BaMoO₄ ends, before relaxing and in one cell of its face, in BaO, O at 0.5 Å, O at 1.0 Å, MoO at 1.4 Å", "SrZnO₂ ends, before relaxing and in one cell of its face, in O, SrZn at 1.0 Å, O₂ at 2.4 Å"], "other_endings": [], "bonding": "shortest distance across 2.55 Å (O–Ba, the film's atom first); contacts within 1.17 times their covalent radii and 0.7 Å of both atoms' shortest: O–Ba 5.2 per nm² at 2.55–2.76 Å, Sr–O 7.8 per nm² at 2.58–2.67 Å, Zn–Ba 2.6 per nm² at 2.97–3.06 Å, Sr–Mo 2.6 per nm² at 3.31–3.32 Å", "structure": {"cell_A": [[5.588, 0.0, 0.0], [0.0, 13.807, 0.0], [0.0, 0.0, 56.0]], "symbols": "Ba O O O Mo O O Mo O O O Ba Ba O O O Mo O O Mo O O O Ba Ba O O O Mo O O Mo O O O Ba Ba O O O Mo O O Mo O O O Ba Ba O O O Mo O O Mo O O O Ba Ba O O O Mo O O Mo O O O Ba Ba O O O Mo O O Mo O O O Ba Ba O O O Mo O O Mo O O O Ba O Zn Sr O O Sr Zn O O Zn Sr O O Sr Zn O O Zn Sr O O Sr Zn O O Zn Sr O O Sr Zn O O Zn Sr O O Sr Zn O O Zn Sr O O Sr Zn O O Zn Sr O O Sr Zn O O Zn Sr O O Sr Zn O O Zn Sr O O Sr Zn O O Zn Sr O O Sr Zn O O Zn Sr O O Sr Zn O O Zn Sr O O Sr Zn O O Zn Sr O O Sr Zn O O Zn Sr O O Sr Zn O O Zn Sr O O Sr Zn O O Zn Sr O O Sr Zn O", "substrate_atoms": 96, "positions_from_the_learned_potential_A": [[2.87, 1.94, 6.91], [1.74, 6.78, 6.79], [3.39, 4.45, 7.09], [0.62, 3.23, 7.66], [2.85, 5.93, 7.86], [1.46, 0.1, 8.12], [4.24, 1.82, 9.11], [0.0, 2.98, 9.28], [2.1, 5.57, 9.44], [4.93, 4.43, 10.05], [1.33, 2.36, 10.29], [2.8, 0.08, 10.55], [2.79, 4.14, 11.82], [4.29, 1.88, 12.07], [3.49, 6.72, 12.32], [0.69, 5.65, 12.79], [0.0, 1.25, 13.1], [1.3, 2.44, 13.33], [4.29, 4.08, 14.15], [0.0, 5.27, 14.38], [4.9, 0.87, 14.69], [4.9, 6.7, 15.16], [1.3, 4.64, 15.41], [2.79, 2.38, 15.66], [2.79, 6.4, 16.93], [4.29, 4.14, 17.18], [0.69, 2.08, 17.43], [3.49, 1.01, 17.9], [0.0, 3.51, 18.21], [1.3, 4.7, 18.44], [4.29, 6.34, 19.26], [2.79, 0.62, 19.49], [4.9, 3.13, 19.8], [2.1, 2.06, 20.27], [1.3, 6.9, 20.52], [2.79, 4.64, 20.77], [5.56, 1.71, 22.09], [4.46, 6.53, 22.33], [0.59, 4.23, 22.32], [2.24, 2.31, 24.7], [0.17, 5.7, 23.23], [4.18, 13.62, 23.37], [5.06, 2.32, 24.75], [0.88, 2.37, 25.79], [5.14, 5.32, 24.8], [0.9, 3.67, 27.01], [0.83, 0.83, 26.75], [3.69, 0.24, 25.97], [0.08, 8.84, 6.91], [4.53, 13.68, 6.79], [0.6, 11.35, 7.09], [3.41, 10.13, 7.66], [0.05, 12.84, 7.86], [4.26, 7.01, 8.12], [1.45, 8.73, 9.11], [2.79, 9.88, 9.28], [4.89, 12.48, 9.44], [2.14, 11.34, 10.05], [4.12, 9.27, 10.29], [0.01, 6.99, 10.55], [0.0, 11.04, 11.82], [1.5, 8.78, 12.07], [0.69, 13.62, 12.32], [3.49, 12.55, 12.79], [2.79, 8.15, 13.1], [4.09, 9.34, 13.33], [1.5, 10.98, 14.15], [2.79, 12.17, 14.38], [2.1, 7.77, 14.69], [2.1, 13.6, 15.16], [4.09, 11.54, 15.41], [0.0, 9.28, 15.66], [0.0, 13.3, 16.93], [1.5, 11.04, 17.18], [3.49, 8.98, 17.43], [0.69, 7.91, 17.9], [2.79, 10.41, 18.21], [4.09, 11.6, 18.44], [1.5, 13.24, 19.26], [0.0, 7.53, 19.49], [2.1, 10.03, 19.8], [4.9, 8.96, 20.27], [4.09, 13.8, 20.52], [0.0, 11.55, 20.77], [2.83, 8.6, 22.11], [1.48, 13.41, 22.09], [3.29, 11.15, 22.19], [1.9, 9.25, 24.66], [2.77, 12.62, 23.04], [1.68, 6.6, 23.47], [4.68, 8.98, 24.63], [0.48, 9.18, 25.69], [2.11, 12.29, 24.61], [0.42, 10.52, 26.87], [0.62, 7.68, 26.69], [3.23, 6.93, 25.81], [0.83, 0.28, 49.21], [1.17, 12.36, 48.54], [4.09, 0.28, 48.29], [2.64, 12.36, 47.21], [5.36, 12.36, 46.97], [1.21, 0.28, 45.83], [3.94, 12.36, 45.67], [3.61, 0.28, 44.73], [0.84, 12.36, 43.82], [0.57, 0.27, 42.85], [3.31, 12.36, 42.79], [4.74, 0.28, 41.53], [1.94, 0.29, 41.4], [0.52, 12.36, 40.14], [3.36, 0.27, 40.08], [3.63, 12.36, 39.11], [0.82, 0.3, 38.17], [1.09, 12.38, 37.2], [3.92, 0.3, 37.14], [2.5, 12.37, 35.88], [5.29, 12.37, 35.76], [1.13, 0.3, 34.5], [3.88, 12.38, 34.44], [3.61, 0.3, 33.47], [0.83, 12.35, 32.59], [0.56, 0.26, 31.63], [3.32, 12.34, 31.46], [4.74, 0.28, 30.35], [1.88, 0.26, 30.17], [0.55, 12.35, 28.73], [3.36, 0.31, 28.97], [3.54, 12.45, 28.02], [0.83, 3.73, 49.21], [1.17, 2.01, 48.54], [4.09, 3.73, 48.29], [2.64, 2.01, 47.21], [5.36, 2.01, 46.97], [1.21, 3.73, 45.83], [3.94, 2.01, 45.67], [3.61, 3.73, 44.73], [0.84, 2.0, 43.82], [0.57, 3.73, 42.85], [3.31, 2.0, 42.79], [4.74, 3.73, 41.53], [1.94, 3.74, 41.4], [0.52, 2.0, 40.14], [3.36, 3.72, 40.08], [3.63, 2.0, 39.11], [0.82, 3.75, 38.17], [1.09, 2.03, 37.2], [3.92, 3.75, 37.14], [2.5, 2.02, 35.88], [5.29, 2.01, 35.76], [1.13, 3.75, 34.5], [3.88, 2.03, 34.44], [3.61, 3.75, 33.47], [0.83, 2.04, 32.54], [0.55, 3.79, 31.56], [3.3, 2.06, 31.49], [4.73, 3.79, 30.24], [1.93, 3.77, 30.11], [0.48, 2.03, 29.05], [3.34, 3.74, 28.68], [3.62, 1.96, 28.01], [0.83, 7.18, 49.21], [1.17, 5.46, 48.54], [4.09, 7.18, 48.29], [2.64, 5.46, 47.21], [5.36, 5.46, 46.97], [1.21, 7.19, 45.83], [3.94, 5.46, 45.67], [3.61, 7.18, 44.73], [0.84, 5.46, 43.82], [0.57, 7.18, 42.85], [3.31, 5.45, 42.79], [4.74, 7.19, 41.53], [1.94, 7.19, 41.4], [0.52, 5.46, 40.14], [3.36, 7.18, 40.08], [3.63, 5.45, 39.11], [0.82, 7.2, 38.17], [1.09, 5.48, 37.2], [3.92, 7.2, 37.14], [2.5, 5.47, 35.88], [5.29, 5.46, 35.76], [1.13, 7.2, 34.5], [3.88, 5.48, 34.44], [3.61, 7.2, 33.47], [0.83, 5.47, 32.6], [0.55, 7.18, 31.61], [3.3, 5.46, 31.46], [4.74, 7.2, 30.3], [1.89, 7.17, 30.17], [0.5, 5.47, 28.77], [3.36, 7.22, 28.91], [3.49, 5.54, 27.99], [0.83, 10.64, 49.21], [1.17, 8.91, 48.54], [4.09, 10.64, 48.29], [2.64, 8.91, 47.21], [5.36, 8.91, 46.97], [1.21, 10.64, 45.83], [3.94, 8.91, 45.67], [3.61, 10.64, 44.73], [0.84, 8.91, 43.82], [0.57, 10.63, 42.85], [3.31, 8.91, 42.79], [4.74, 10.64, 41.53], [1.94, 10.64, 41.4], [0.52, 8.91, 40.14], [3.36, 10.63, 40.08], [3.63, 8.91, 39.11], [0.82, 10.65, 38.17], [1.09, 8.93, 37.2], [3.92, 10.65, 37.14], [2.5, 8.92, 35.88], [5.29, 8.92, 35.76], [1.13, 10.65, 34.5], [3.88, 8.93, 34.44], [3.61, 10.66, 33.47], [0.83, 8.95, 32.54], [0.57, 10.68, 31.54], [3.31, 8.95, 31.47], [4.75, 10.65, 30.21], [1.93, 10.68, 30.07], [0.52, 8.92, 28.97], [3.38, 10.63, 28.65], [3.46, 8.85, 27.93]], "relaxed_positions_A": [[2.87, 1.94, 6.91], [1.74, 6.78, 6.79], [3.39, 4.45, 7.09], [0.62, 3.23, 7.66], [2.85, 5.93, 7.86], [1.46, 0.1, 8.12], [4.24, 1.82, 9.11], [0.0, 2.98, 9.28], [2.1, 5.57, 9.44], [4.93, 4.43, 10.05], [1.33, 2.36, 10.29], [2.8, 0.08, 10.55], [2.79, 4.14, 11.82], [4.29, 1.88, 12.07], [3.49, 6.72, 12.32], [0.69, 5.65, 12.79], [0.0, 1.25, 13.1], [1.3, 2.44, 13.33], [4.29, 4.08, 14.15], [0.0, 5.27, 14.38], [4.9, 0.87, 14.69], [4.9, 6.7, 15.16], [1.3, 4.64, 15.41], [2.79, 2.38, 15.66], [2.79, 6.4, 16.93], [4.29, 4.14, 17.18], [0.69, 2.08, 17.43], [3.49, 1.01, 17.9], [0.0, 3.51, 18.21], [1.3, 4.7, 18.44], [4.29, 6.34, 19.26], [2.79, 0.62, 19.49], [4.9, 3.13, 19.8], [2.1, 2.06, 20.27], [1.3, 6.9, 20.52], [2.79, 4.64, 20.77], [5.59, 1.7, 22.17], [4.46, 6.51, 22.25], [0.61, 4.23, 22.3], [2.04, 2.21, 24.57], [0.16, 5.71, 23.19], [4.19, 13.62, 23.38], [4.88, 2.35, 24.76], [0.74, 2.35, 25.75], [5.08, 5.3, 24.73], [0.85, 3.65, 26.95], [0.71, 0.82, 26.71], [3.55, 0.24, 25.99], [0.08, 8.84, 6.91], [4.53, 13.68, 6.79], [0.6, 11.35, 7.09], [3.41, 10.13, 7.66], [0.05, 12.84, 7.86], [4.26, 7.01, 8.12], [1.45, 8.73, 9.11], [2.79, 9.88, 9.28], [4.89, 12.48, 9.44], [2.14, 11.34, 10.05], [4.12, 9.27, 10.29], [0.01, 6.99, 10.55], [0.0, 11.04, 11.82], [1.5, 8.78, 12.07], [0.69, 13.62, 12.32], [3.49, 12.55, 12.79], [2.79, 8.15, 13.1], [4.09, 9.34, 13.33], [1.5, 10.98, 14.15], [2.79, 12.17, 14.38], [2.1, 7.77, 14.69], [2.1, 13.6, 15.16], [4.09, 11.54, 15.41], [0.0, 9.28, 15.66], [0.0, 13.3, 16.93], [1.5, 11.04, 17.18], [3.49, 8.98, 17.43], [0.69, 7.91, 17.9], [2.79, 10.41, 18.21], [4.09, 11.6, 18.44], [1.5, 13.24, 19.26], [0.0, 7.53, 19.49], [2.1, 10.03, 19.8], [4.9, 8.96, 20.27], [4.09, 13.8, 20.52], [0.0, 11.55, 20.77], [2.88, 8.6, 22.19], [1.51, 13.42, 22.04], [3.31, 11.15, 22.16], [1.91, 9.26, 24.66], [2.78, 12.62, 23.01], [1.65, 6.62, 23.47], [4.7, 8.97, 24.52], [0.47, 9.18, 25.64], [2.07, 12.26, 24.54], [0.38, 10.51, 26.82], [0.59, 7.68, 26.63], [3.24, 6.96, 25.85], [0.77, 0.27, 49.2], [1.1, 12.36, 48.52], [4.02, 0.27, 48.28], [2.57, 12.35, 47.19], [5.3, 12.35, 46.95], [1.15, 0.27, 45.81], [3.88, 12.35, 45.65], [3.55, 0.27, 44.71], [0.77, 12.35, 43.8], [0.5, 0.27, 42.83], [3.25, 12.35, 42.77], [4.67, 0.27, 41.51], [1.88, 0.28, 41.38], [0.46, 12.35, 40.12], [3.3, 0.26, 40.07], [3.57, 12.35, 39.09], [0.76, 0.29, 38.16], [1.02, 12.37, 37.18], [3.86, 0.29, 37.13], [2.44, 12.36, 35.86], [5.23, 12.36, 35.74], [1.07, 0.29, 34.48], [3.82, 12.37, 34.42], [3.55, 0.29, 33.45], [0.8, 12.34, 32.54], [0.51, 0.25, 31.61], [3.26, 12.34, 31.46], [4.68, 0.28, 30.33], [1.82, 0.25, 30.13], [0.47, 12.34, 28.75], [3.32, 0.3, 28.95], [3.53, 12.43, 27.99], [0.77, 3.72, 49.2], [1.1, 2.0, 48.52], [4.02, 3.72, 48.28], [2.57, 2.0, 47.19], [5.3, 2.0, 46.95], [1.15, 3.73, 45.81], [3.88, 2.0, 45.65], [3.55, 3.72, 44.71], [0.77, 2.0, 43.8], [0.5, 3.72, 42.83], [3.25, 1.99, 42.77], [4.67, 3.72, 41.51], [1.88, 3.73, 41.38], [0.46, 2.0, 40.12], [3.3, 3.72, 40.07], [3.57, 1.99, 39.09], [0.76, 3.74, 38.16], [1.02, 2.02, 37.18], [3.86, 3.74, 37.13], [2.44, 2.01, 35.86], [5.23, 2.0, 35.74], [1.07, 3.74, 34.48], [3.82, 2.02, 34.42], [3.55, 3.74, 33.45], [0.79, 2.03, 32.5], [0.51, 3.78, 31.54], [3.25, 2.04, 31.51], [4.68, 3.78, 30.22], [1.87, 3.77, 30.07], [0.43, 2.02, 29.03], [3.29, 3.73, 28.67], [3.58, 1.95, 27.97], [0.77, 7.18, 49.2], [1.1, 5.45, 48.52], [4.02, 7.18, 48.28], [2.57, 5.45, 47.19], [5.3, 5.45, 46.95], [1.15, 7.18, 45.81], [3.88, 5.45, 45.65], [3.55, 7.18, 44.71], [0.77, 5.45, 43.8], [0.5, 7.17, 42.83], [3.25, 5.45, 42.77], [4.67, 7.18, 41.51], [1.88, 7.18, 41.38], [0.46, 5.45, 40.12], [3.3, 7.17, 40.07], [3.57, 5.45, 39.09], [0.76, 7.19, 38.16], [1.02, 5.47, 37.18], [3.86, 7.19, 37.13], [2.44, 5.46, 35.86], [5.23, 5.46, 35.74], [1.07, 7.19, 34.48], [3.82, 5.47, 34.42], [3.55, 7.19, 33.45], [0.79, 5.46, 32.55], [0.5, 7.17, 31.59], [3.25, 5.46, 31.47], [4.68, 7.2, 30.29], [1.82, 7.16, 30.12], [0.45, 5.45, 28.76], [3.31, 7.22, 28.9], [3.48, 5.53, 27.95], [0.77, 10.63, 49.2], [1.1, 8.9, 48.52], [4.02, 10.63, 48.28], [2.57, 8.9, 47.19], [5.3, 8.9, 46.95], [1.15, 10.63, 45.81], [3.88, 8.9, 45.65], [3.55, 10.63, 44.71], [0.77, 8.9, 43.8], [0.5, 10.62, 42.83], [3.25, 8.9, 42.77], [4.67, 10.63, 41.51], [1.88, 10.63, 41.38], [0.46, 8.9, 40.12], [3.3, 10.62, 40.07], [3.57, 8.9, 39.09], [0.76, 10.65, 38.16], [1.02, 8.92, 37.18], [3.86, 10.64, 37.13], [2.44, 8.91, 35.86], [5.23, 8.91, 35.74], [1.07, 10.64, 34.48], [3.82, 8.92, 34.42], [3.55, 10.65, 33.45], [0.8, 8.93, 32.5], [0.52, 10.66, 31.51], [3.25, 8.94, 31.49], [4.69, 10.64, 30.19], [1.87, 10.65, 30.02], [0.44, 8.91, 28.95], [3.33, 10.61, 28.63], [3.48, 8.83, 27.87]], "largest_force_eV_per_A": 0.063}, "notes_on_the_results": {"warnings": ["The joined cell has rearranged, moving an atom of O in BaMoO₄ by 3.8 Å, and another search could end elsewhere."]}, "run_times": ["structure search with the learned potential PET-MAD and D3 (224 atoms): 891 s on 16 vCPUs (AMD EPYC).", "r²SCAN+rVV10 potentials and edges of a bulk crystal in our DFT code, 2 runs (12 to 16 atoms): 6 to 10 s each on 16 vCPUs (AMD EPYC, Intel Xeon).", "HSE06 band edges of a bulk crystal in our DFT code, 2 runs (12 to 16 atoms): 8 to 9 s each on 16 vCPUs (AMD EPYC).", "r²SCAN+rVV10 relaxation of a slab in our DFT code, 3 runs (96 to 224 atoms): 195 to 1,363 s each on 16 vCPUs (AMD EPYC, Intel Xeon).", "r²SCAN+rVV10 single point of a slab in our DFT code, 3 runs (96 to 224 atoms): 65 to 258 s each on 16 vCPUs (AMD EPYC, Intel Xeon)."]}